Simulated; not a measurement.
{"property": "how strain changes a point defect's energies", "host": "α-Al2O3", "formula": "Al2O3", "defect": "F on a site of O paired with La on a site of Al", "symbol": "F_O–La_Al", "method": "Plane-wave PAW DFT, in a supercell of 190 sites with one k-point away from Γ, Gaussian smearing of 0.01 eV and no symmetry, at 0 K and without vibrations, dispersion or spin–orbit coupling. Each charge starts from its own lowest site, structure and spin, which a search of many sites, rebonded shapes and random moves had found in r²SCAN and HSE06, without strain and with an older build. HSE06 relaxed the atoms to 0.005 eV/Å without strain, and to 0.01 at each strain of the series. DD-r²SCAN and r²SCAN each moved the atoms again, without strain. Each method has its own lattice and elastic constants, and its cutoff's middle is 510 eV in HSE06, 570 eV in DD-r²SCAN and 570 eV in r²SCAN. DD-r²SCAN is a dielectric-dependent global hybrid on r²SCAN, whose 32.2% of exact exchange is the inverse of r²SCAN's optical permittivity. G₀W₀ gives only the slope of the host's gap, on r²SCAN's orbitals and lattice and among 4×4×4 k-points. Each relaxed cell was searched for lower electronic states. A strained one starts from the unstrained structure and magnetic order, so another form may come lower under strain. Dipoles come from the stress less the perfect supercell's, averaged over the defect's own symmetry. Charged formation energies have Kumagai and Oba's correction, with r²SCAN's static permittivity and its slope in the strain. Their dipoles take the band edge's own slope, in place of the program's estimated offset.", "known_error": "Against measurements, and as a share of their mean size, HSE06 missed the volumes of 12 dopants in Si, Ge, GaAs and diamond by 20% on average, the pressure shifts of 16 levels in Si, Ge, GaAs and InP by 19%, and the traceless dipoles of 6 defects in Si and diamond by 26%, with every clear sign right. Most of those levels' shifts are largely the band's own. No other host was checked, and so no oxide or nitride.", "definitions": "Strain and stress are positive in tension. The conventional cell's a lies along x and its b in the plane of x and y, and tensors are listed as xx, yy, zz, yz, xz and xy. The elastic dipole is minus the formation energy's slope in the strain, with the atoms' chemical potentials fixed. The relaxation volume is that energy's slope in the pressure, where 1 Å³ is 6.24 meV/GPa. It's the crystal's change of volume at a fixed number of sites. An atom's listed neighbours are only its nearest, and may leave out bonds that are over about a tenth longer. A charged defect's values depend on where its electrons go, and have the Fermi level tied to the valence band's top unless they name the conduction band. Where a strain splits either edge, dipoles and slopes take its mean, while the series takes the highest valence state and the lowest conduction one. Under biaxial strain the crystal is a film on the named plane with a free face, and under uniaxial stress a bar along the named direction with free sides, both by linear elasticity. Slopes are for the printed orientation under each equivalent plane or direction. The series takes at each sign the one that lowers the energy most, as if the defect could turn. Each charge is oriented and turned by itself, so the difference of two charges' printed slopes needn't be a level's. The values hold only for the printed form and its copies under the host's symmetry. Any form on an unlike site or along an unlike bond wasn't strained, though it can lie close in energy and have slopes of the other sign.", "notes": ["By the search it can also take the charge -2, +2 and +3, at which it wasn't strained.", "At a biaxial strain of -2% in HSE06, the charge -1 may have changed its form, as an atom moved 0.43 Å."], "host_crystal": {"space_group": "R-3c", "a_b_c_Å": {"HSE06": [4.753, 4.753, 12.98], "DD-r²SCAN": [4.719, 4.719, 12.89], "r²SCAN": [4.759, 4.759, 12.996]}, "volume_per_atom_Å3": {"HSE06": 8.46, "DD-r²SCAN": 8.29, "r²SCAN": 8.5}, "bulk_modulus_GPa": {"HSE06": 258, "DD-r²SCAN": 277, "r²SCAN": 255}, "elastic_constants_in_HSE06_GPa": {"C11": 500, "C12": 166, "C13": 121, "C14": 21, "C24": -21, "C33": 503, "C44": 150, "C56": 21, "C66": 167}, "band_gap_eV": {"HSE06": 8.17, "DD-r²SCAN": 10.51, "r²SCAN": 7.15}, "gap_under_pressure_meV_per_GPa": {"HSE06": 51.3, "DD-r²SCAN": 50.2, "r²SCAN": 49.6, "G₀W₀": 56.8}, "dipole_to_add_per_unit_charge_for_the_conduction_band_in_HSE06_eV": [17.6, 17.6, 5.3, 0.0, 0.0, 0.0]}, "states": [{"charge": 1, "net_spin_μB": 0, "structure_in_HSE06": {"point_group_within_0.1_Å": "1", "in_words": "One La has 3 O at 2.12 to 2.14 Å, 2 O at 2.47 to 2.49 Å, 1 F at 2.56 Å, 3 O at 2.79 to 2.83 Å and 2 Al at 3.01 to 3.04 Å, and lies 0.59 Å from a site of Al, which in the perfect crystal has 6 neighbours at a mean 1.91 Å. One F has 2 Al at 1.92 to 2.00 Å, 1 Al at 2.16 Å and 1 La at 2.56 Å, and lies 0.18 Å from a site of O, which in the perfect crystal has 4 neighbours at a mean 1.91 Å. The host's other largest moves are O by 0.47 Å, O by 0.47 Å and O by 0.45 Å.", "nearest_atoms_Å": ["F -0.40 -0.72 0.98", "La 0.40 0.72 -0.98", "Al -2.10 -0.68 1.86", "Al 0.45 -2.26 0.02", "O 1.52 2.50 -1.25", "O -1.72 0.79 -1.23", "O 1.33 -1.18 -1.26", "Al 0.42 0.80 2.27", "O 1.86 0.74 1.01", "O -0.42 1.97 1.02", "O 1.98 0.61 -3.28", "O -0.34 2.14 -3.28", "O -0.51 -0.64 -3.29", "Al 2.81 2.13 0.15", "Al -2.07 2.09 0.15"]}, "Bader_charges_and_volumes_in_HSE06": "La +2.11 e and 14.7 Å³; F -0.93 e and 10.7 Å³; the perfect host's Al +2.59 e and 3.1 Å³; the perfect host's O -1.72 e and 12.0 Å³", "elastic_dipole_eV": {"HSE06": [32.8, 34.4, 26.0, 2.0, -1.3, 0.0], "DD-r²SCAN": [35.2, 36.8, 27.4, 2.1, -1.3, 0.0], "r²SCAN": [33.1, 34.6, 26.4, 2.0, -1.2, 0.0]}, "relaxation_volume_Å3": {"HSE06": 19.2, "DD-r²SCAN": 19.1, "r²SCAN": 19.6}, "relaxation_volume_with_the_Fermi_level_at_the_conduction_band_Å3": {"HSE06": 27.4, "DD-r²SCAN": 27.1, "r²SCAN": 27.5}, "slopes_of_the_formation_energy": {"meV_per_%_of_biaxial_strain": {"(0 0 1)": {"HSE06": -547, "DD-r²SCAN": -587, "r²SCAN": -552}}, "meV_per_%_of_strain_under_uniaxial_stress": {"[1 0 0]": {"HSE06": -177, "DD-r²SCAN": -193, "r²SCAN": -181}, "[0 1 0]": {"HSE06": -196, "DD-r²SCAN": -212, "r²SCAN": -200}, "[1 1 0]": {"HSE06": -201, "DD-r²SCAN": -216, "r²SCAN": -204}}}}, {"charge": -1, "net_spin_μB": 0, "structure_in_HSE06": {"point_group_within_0.1_Å": "1", "in_words": "One La has 2 O at 2.17 to 2.18 Å, 1 F at 2.33 Å, 3 O at 2.43 to 2.62 Å, 3 O at 2.79 to 2.93 Å and 6 Al at 2.93 to 3.12 Å, and lies 0.61 Å from a site of Al, which in the perfect crystal has 6 neighbours at a mean 1.91 Å. One F lies between the sites, with 1 Al at 1.81 Å, 1 Al at 2.02 Å, 1 O at 2.16 Å and 1 La at 2.33 Å. A site of O, which in the perfect crystal has 4 neighbours at a mean 1.91 Å, is empty, with 1 La at 1.50 Å, 2 Al at 1.91 Å and 1 Al at 2.09 Å from its middle. The host's other largest moves are O by 0.42 Å, O by 0.41 Å and O by 0.31 Å.", "nearest_atoms_Å": ["La 0.32 -1.15 -0.13", "F 0.18 1.08 0.52", "Al 0.36 1.56 -1.22", "Al -1.91 0.17 -1.68", "Al 0.41 1.41 2.50", "Al -2.09 0.14 0.97", "O -0.53 -3.13 -0.41", "O -1.40 1.61 1.89", "O 2.48 -1.17 -0.41", "O 1.38 -0.09 1.97", "O -1.12 -1.21 1.83", "O 1.14 -2.65 1.85", "O 1.14 0.15 -2.46", "O -1.20 -1.45 -2.49", "O 1.31 -2.64 -2.46", "Al 2.90 0.08 0.98", "Al -2.08 -2.73 -1.26", "Al 0.40 -4.07 0.98"]}, "Bader_charges_and_volumes_in_HSE06": "La +1.89 e and 15.5 Å³; F -0.94 e and 8.6 Å³", "elastic_dipole_eV": {"HSE06": [46.8, 45.1, 15.8, -0.9, -2.3, -0.8], "DD-r²SCAN": [49.8, 47.6, 16.5, -0.9, -2.3, -1.1], "r²SCAN": [46.8, 45.2, 15.7, -0.9, -2.3, -0.8]}, "relaxation_volume_Å3": {"HSE06": 21.9, "DD-r²SCAN": 21.6, "r²SCAN": 22.1}, "relaxation_volume_with_the_Fermi_level_at_the_conduction_band_Å3": {"HSE06": 13.7, "DD-r²SCAN": 13.5, "r²SCAN": 14.2}, "slopes_of_the_formation_energy": {"meV_per_%_of_biaxial_strain": {"(0 0 1)": {"HSE06": -843, "DD-r²SCAN": -895, "r²SCAN": -845}}, "meV_per_%_of_strain_under_uniaxial_stress": {"[1 0 0]": {"HSE06": -308, "DD-r²SCAN": -332, "r²SCAN": -310}, "[0 1 0]": {"HSE06": -295, "DD-r²SCAN": -316, "r²SCAN": -298}, "[1 1 0]": {"HSE06": -284, "DD-r²SCAN": -300, "r²SCAN": -286}}}}], "levels": [{"transition": "(+1/-1)", "notes": ["These charges' lowest forms are different centres, on unlike sites, along unlike axes or with their parts exchanged. So this level and its shifts hold only if the defect can move from one to the other."], "above_the_valence_band_eV": {"HSE06": 6.97, "DD-r²SCAN": 8.24, "r²SCAN": 6.17}, "growth_of_its_distance_from_the_valence_band_meV_per_GPa": {"HSE06": 8, "DD-r²SCAN": 8, "r²SCAN": 8}, "growth_of_its_distance_from_the_conduction_band_meV_per_GPa": {"HSE06": 43, "DD-r²SCAN": 42, "r²SCAN": 42}}], "agreement_of_the_methods": "Each of the defect's volumes and slopes has 3 methods. Of the 14 that aren't close to zero, they agree on every sign, and their range is a median 6% of the largest size. They agree on the order of the charges' volumes.", "series_in_HSE06": {"hydrostatic_pressure": {"volume_change_%": [-1.5, 0.0, 1.5], "pressure_GPa": [3.99, 0.0, -3.74], "band_gap_eV": [8.369, 8.17, 7.973], "charge_+1": {"change_in_formation_energy_meV": [467, 0, -458], "the_same_at_the_conduction_band_meV": [666, 0, -655], "mean_distance_from_La_to_its_3_nearest_O_Å": [2.122, 2.131, 2.14], "mean_distance_from_F_to_its_2_nearest_Al_Å": [1.945, 1.959, 1.973]}, "charge_-1": {"change_in_formation_energy_meV": [531, 0, -525], "mean_distance_from_La_to_its_3_nearest_O_Å": [2.253, 2.262, 2.271], "mean_distance_from_F_to_its_2_nearest_Al_Å": [1.907, 1.918, 1.934]}, "(+1/-1)_between_different_centres_above_the_valence_band_eV": [7.004, 6.972, 6.939]}, "biaxial_strain_on_(0 0 1)": {"strain_%": [-2.0, -1.0, 0.0, 1.0, 2.0], "stress_GPa": [-13.01, -6.29, 0.0, 5.88, 11.37], "volume_change_per_unit_strain": 1.52, "band_gap_eV": [8.594, 8.408, 8.17, 7.843, 7.519], "rise_of_the_valence_top_beyond_its_mean_slope_meV": [222, 88, 0, -2, -6], "charge_+1": {"change_in_formation_energy_meV": [1351, 643, 0, -539, -1064], "the_same_at_the_conduction_band_meV": [1775, 881, 0, -866, -1715], "mean_distance_from_La_to_its_3_nearest_O_Å": [2.105, 2.118, 2.131, 2.145, 2.158], "mean_distance_from_F_to_its_2_nearest_Al_Å": [1.933, 1.945, 1.959, 1.973, 1.987]}, "charge_-1": {"change_in_formation_energy_meV": [1328, 730, 0, -859, -1757], "mean_distance_from_La_to_its_3_nearest_O_Å": [2.262, 2.257, 2.262, 2.276, 2.291], "mean_distance_from_F_to_its_2_nearest_Al_Å": [2.094, 1.962, 1.918, 1.935, 1.967]}, "(+1/-1)_between_different_centres_above_the_valence_band_eV": [6.96, 7.016, 6.972, 6.812, 6.626]}, "uniaxial_stress_along_[1 0 0]_unless_another_is_named": {"strain_%": [-1.0, 0.0, 1.0], "stress_GPa": [-4.3, 0.0, 4.23], "volume_change_per_unit_strain": 0.53, "band_gap_eV": [8.242, 8.17, 8.053], "rise_of_the_valence_top_beyond_its_mean_slope_meV": [40, 0, 0], "charge_+1": {"direction": ["[1 0 0]", null, "[1 1 0]"], "change_in_formation_energy_meV": [218, 0, -203], "the_same_at_the_conduction_band_meV": [290, 0, -320], "mean_distance_from_La_to_its_3_nearest_O_Å": [2.127, 2.131, 2.136], "mean_distance_from_F_to_its_2_nearest_Al_Å": [1.947, 1.959, 1.949]}, "charge_-1": {"direction": ["[1 1 0]", null, "[1 0 0]"], "change_in_formation_energy_meV": [229, 0, -315], "mean_distance_from_La_to_its_3_nearest_O_Å": [2.257, 2.262, 2.268], "mean_distance_from_F_to_its_2_nearest_Al_Å": [1.918, 1.918, 1.91]}, "(+1/-1)_between_different_centres_above_the_valence_band_eV": [6.978, 6.972, 6.916]}}, "run_times": ["HSE06 relaxation and search for lower states of the perfect supercell, in the DFT code (190 atoms): 35 s on one H200.", "HSE06 relaxation and search for lower states, in the DFT code, 3 runs (190 atoms): 30 to 37 s each on one H100.", "HSE06 relaxations and searches for lower states under strain of the perfect supercell, in the DFT code (190 atoms): 43 s on one H100.", "HSE06 relaxations and searches for lower states under strain of the perfect supercell, in the DFT code, 3 runs (190 atoms): 38 to 74 s each on one H200.", "HSE06 relaxations and searches for lower states under strain, in the DFT code, 2 runs (190 atoms): 158 to 202 s each on one H100.", "DD-r²SCAN relaxation and search for lower states of the perfect supercell, in the DFT code (190 atoms): 36 s on one H200.", "DD-r²SCAN relaxation and search for lower states, in the DFT code, 2 runs (190 atoms): 35 to 59 s each on one H100.", "r²SCAN relaxation and search for lower states of the perfect supercell, in the DFT code (190 atoms): 118 s on 8 vCPUs (AMD EPYC).", "r²SCAN relaxation and search for lower states, in the DFT code, 2 runs (190 atoms): 128 to 227 s each on 8 vCPUs (AMD EPYC 9755)."]}